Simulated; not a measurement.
{"material": "P-3m1 SrMg₂As₂(10-11) on I4/mcm SrS₂(112)", "family": "junctions of semiconductors and insulators", "design": {"substrate": "SrS2", "film": "SrMg2As2", "fit": 1}, "method": "One abrupt interface between two stoichiometric slabs in vacuum, at 0 K, with the film strained to the substrate. Indices are on the axes of each space group's standard setting. Each crystal was relaxed beforehand in r²SCAN+rVV10 in VASP. The learned potential PET-MAD ranked its faces and endings, and with D3 chose the arrangement, and but for magnetic metals and some other magnets set the film's thinning and inner displacements and each slab's far face, which DFT holds as they are. r²SCAN+rVV10 in our DFT code (PAW, 480 eV, dipole correction) relaxed up to 6 Å on each side of the interface, and the same atoms of each slab alone, for up to three pairs of endings. The values are those of the pair with the highest work of separation less the cost of its two cuts, which is the potential's less what the bare slabs gain in DFT. Band edges are those of the unstrained bulk crystals in HSE06, plus any spin–orbit shift from r²SCAN in VASP, lined up by the atoms' potentials in each slab's middle, and followed to the interface along any field there.", "check_against_measurements": {"summary": "The valence offsets were compared with published measurements on 103 pairs, whatever face was measured, and the conduction offsets on 40, many of them derived from measured gaps. They were 0.91 and 0.93 eV off (root mean square). Half of the valence offsets were within 0.38 eV, but 19 missed by over 1 eV, and the worst by 3.9 eV. Sorted afterwards, those with a face that is said to be made neutral by a partly filled plane, or with a warning of a field, did no better than predicting no change, and those with a gap of over 6 eV were about 1.2 eV off. The work and the dipole are unchecked. About a fifth of the library was added after this comparison: most of its magnets, ordered alloys and semimetals, every crystal of over 24 atoms, and those with Pr, Nd or a noble gas.", "properties": {"valence offset": {"bar": "missed, with a mean error in a change of 0.92 eV, against a bar of 0.35 and 1.76 for predicting no change", "least_change_taken_as_resolved": "0.95 eV"}, "conduction offset": {"bar": "missed, with a mean error in a change of 0.70 eV, against a bar of 0.35 and 1.42 for predicting no change", "least_change_taken_as_resolved": "0.95 eV"}}}, "known_limit": "Our DFT code often warns that a k-mesh, which is shifted off Γ, lacks the crystal's symmetry. For 107 bulk crystals with that warning, the HSE06 gaps were within 0.1 eV of VASP's. Its effect on the slabs is untested.", "warnings": ["Nothing tests how far the two crystals would react in time, or whether this interface could be grown. Other faces, endings or oxygen contents can give very different values."], "caution": "Some of these results are doubtful; see the notes after them.", "substrate": {"formula": "SrS2", "space_group": "I4/mcm", "lattice_lengths_A": [6.103, 6.103, 7.635], "face": "(112)", "cells_in_the_ending": 1, "outer_planes_before_relaxing": "S, Sr₂S₂ at 0.7 Å, S at 1.4 Å, S at 2.9 Å", "on_the_relaxed_bare_face": "each element's outermost atom lies at a depth of 0.0 Å for S and 0.8 Å for Sr", "hse06_gap_eV": 2.38, "r2scan_rvv10_gap_without_spin_orbit_coupling_eV": 1.68, "spin_orbit_coupling_included": true, "bare_ionisation_energy_eV": 4.36, "bare_electron_affinity_eV": 1.98}, "film": {"formula": "SrMg2As2", "space_group": "P-3m1", "lattice_lengths_A": [4.402, 4.402, 7.389], "face": "(10-11)", "cells_in_the_ending": 1, "outer_planes_before_relaxing": "Mg, SrAs at 0.9 Å, As at 1.2 Å, Mg at 2.0 Å", "on_the_relaxed_bare_face": "each element's outermost atom lies at a depth of 0.0 Å for Mg, 0.4 Å for As and 0.7 Å for Sr", "note": "The lattice lengths are the unstrained crystal's, and the bare levels the strained film's.", "hse06_gap_eV": 1.86, "r2scan_rvv10_gap_without_spin_orbit_coupling_eV": 1.7, "spin_orbit_coupling_included": true, "bare_ionisation_energy_eV": 4.08, "bare_electron_affinity_eV": 2.22}, "fit": "4 cells of SrMg₂As₂(10-11) on 3 of SrS₂(112), with [1-210] along [1-10], in 149.2 Å² and 246 atoms; the film is strained by +4.0% and −2.0% in the plane and −0.1% along its normal", "values": {"valence_offset_eV": 0.14, "conduction_offset_eV": -0.38, "work_of_separation_J_per_m2": 0.7, "shortest_distance_across_A": 2.32, "interface_dipole_eV": -0.14, "alignment": "between types I and II, as the two valence edges are nearly level"}, "standard_errors": {}, "definitions": {"valence_offset_eV": "The film's valence edge less the substrate's.", "conduction_offset_eV": "The film's conduction edge less the substrate's.", "work_of_separation_J_per_m2": "The energy to part the interface into two relaxed slabs, with the film still strained.", "shortest_distance_across_A": "The shortest distance between an atom of the substrate and one of the film.", "interface_dipole_eV": "How far joining raises the film's levels against the substrate's, from where a common vacuum level puts them."}, "search": ["the learned potential PET-MAD, with D3's dispersion, relaxed 32 placings, and has a work of separation of 0.70 J/m² for this one", "SrS₂ ends, before relaxing and in one cell of its face, in S, Sr₂S₂ at 0.7 Å, S at 1.4 Å, S at 2.9 Å", "SrMg₂As₂ ends, before relaxing and in one cell of its face, in Mg, SrAs at 0.9 Å, As at 1.2 Å, Mg at 2.0 Å"], "other_endings": [], "bonding": "shortest distance across 2.32 Å (As–S, the film's atom first); contacts within 1.17 times their covalent radii and 0.7 Å of both atoms' shortest: As–S 0.7 per nm² at 2.32 Å, Mg–S 5.4 per nm² at 2.67–2.86 Å, Mg–Sr 1.3 per nm² at 3.17 Å, Sr–S 2.0 per nm² at 3.19–3.24 Å, As–Sr 1.3 per nm² at 3.51 Å, Sr–Sr 1.3 per nm² at 4.28 Å", "structure": {"cell_A": [[0.0, 8.631, 0.0], [-17.285, 0.0, 0.0], [0.0, 0.0, 51.84]], "symbols": "S Sr Sr S S S S Sr Sr S S S S Sr Sr S S S S Sr Sr S S S S Sr Sr S S S S Sr Sr S S S S Sr Sr S S S S Sr Sr S S S S Sr Sr S S S S Sr Sr S S S S Sr Sr S S S S Sr Sr S S S S Sr Sr S S S S Sr Sr S S S S Sr Sr S S S S Sr Sr S S S S Sr Sr S S S S Sr Sr S S S S Sr Sr S S S S Sr Sr S S S S Sr Sr S S S Mg As Sr As Mg Mg As Sr As Mg Mg As Sr As Mg Mg As Sr As Mg Mg As Sr As Mg Mg As Sr As Mg Mg As Sr As Mg Mg As Sr As Mg Mg As Sr As Mg Mg As Sr As Mg Mg As Sr As Mg Mg As Sr As Mg Mg As Sr As Mg Mg As Sr As Mg Mg As Sr As Mg Mg As Sr As Mg Mg As Sr As Mg Mg As Sr As Mg Mg As Sr As Mg Mg As Sr As Mg Mg As Sr As Mg Mg As Sr As Mg Mg As Sr As Mg Mg As Sr As Mg", "substrate_atoms": 126, "positions_from_the_learned_potential_A": [[-6.88, 6.47, 6.55], [-10.74, 8.6, 7.37], [-10.74, 4.35, 7.36], [-7.82, 1.1, 7.27], [-7.82, 3.22, 7.27], [-8.48, 6.48, 7.91], [-10.26, 2.16, 9.44], [-8.14, 4.31, 10.13], [-8.14, 0.01, 10.13], [-11.01, 5.42, 10.15], [-11.01, 7.53, 10.15], [-6.07, 2.16, 10.86], [-7.71, 6.47, 12.3], [-11.38, -0.0, 13.0], [-11.38, 4.32, 13.0], [-8.5, 1.11, 13.0], [-8.5, 3.21, 13.0], [-9.29, 6.47, 13.7], [-10.95, 2.16, 15.16], [-8.85, 4.32, 15.86], [-8.85, 0.0, 15.86], [-5.97, 5.42, 15.86], [-5.97, 7.52, 15.86], [-6.76, 2.16, 16.56], [-8.42, 6.47, 18.02], [-6.32, -0.0, 18.72], [-6.32, 4.32, 18.72], [-9.2, 1.11, 18.72], [-9.2, 3.21, 18.72], [-9.99, 6.47, 19.42], [-5.88, 2.16, 20.91], [-9.56, 4.33, 21.53], [-9.56, 8.62, 21.53], [-6.65, 5.41, 21.58], [-6.64, 7.52, 21.58], [-7.48, 2.16, 22.29], [-9.1, 6.47, 23.7], [-7.13, 0.03, 24.39], [-7.13, 4.28, 24.39], [-10.07, 1.09, 24.38], [-10.07, 3.2, 24.38], [-10.75, 6.47, 25.1], [-1.12, 6.47, 6.55], [-4.98, 8.6, 7.37], [-4.98, 4.35, 7.36], [-2.06, 1.1, 7.27], [-2.06, 3.22, 7.27], [-2.72, 6.48, 7.91], [-4.5, 2.16, 9.44], [-2.38, 4.31, 10.13], [-2.38, 0.01, 10.13], [-5.25, 5.42, 10.15], [-5.24, 7.53, 10.15], [-0.31, 2.16, 10.86], [-1.95, 6.47, 12.3], [-5.62, -0.0, 13.0], [-5.62, 4.32, 13.0], [-2.74, 1.11, 13.0], [-2.74, 3.21, 13.0], [-3.53, 6.47, 13.7], [-5.19, 2.16, 15.16], [-3.09, 4.32, 15.86], [-3.09, 0.0, 15.86], [-0.21, 5.42, 15.86], [-0.21, 7.52, 15.86], [-1.0, 2.16, 16.56], [-2.66, 6.47, 18.02], [-0.56, -0.0, 18.72], [-0.56, 4.32, 18.72], [-3.44, 1.11, 18.72], [-3.44, 3.21, 18.72], [-4.23, 6.47, 19.42], [-0.1, 2.15, 20.9], [-3.75, 4.31, 21.58], [-3.74, 0.0, 21.58], [-0.94, 5.41, 21.74], [-0.94, 7.53, 21.74], [-1.63, 2.16, 22.36], [-3.42, 6.47, 24.18], [-1.12, 0.01, 24.66], [-1.12, 4.29, 24.66], [-4.14, 1.1, 24.33], [-4.13, 3.21, 24.33], [-5.38, 6.47, 24.96], [-12.64, 6.47, 6.55], [-16.5, 8.6, 7.37], [-16.5, 4.35, 7.36], [-13.58, 1.1, 7.27], [-13.58, 3.22, 7.27], [-14.24, 6.48, 7.91], [-16.03, 2.16, 9.44], [-13.9, 4.31, 10.13], [-13.9, 0.01, 10.13], [-16.77, 5.42, 10.15], [-16.77, 7.53, 10.15], [-11.84, 2.16, 10.86], [-13.48, 6.47, 12.3], [-17.14, -0.0, 13.0], [-17.14, 4.32, 13.0], [-14.26, 1.11, 13.0], [-14.26, 3.21, 13.0], [-15.05, 6.47, 13.7], [-16.71, 2.16, 15.16], [-14.62, 4.32, 15.86], [-14.62, 0.0, 15.86], [-11.73, 5.42, 15.86], [-11.73, 7.52, 15.86], [-12.52, 2.16, 16.56], [-14.18, 6.47, 18.02], [-12.09, -0.0, 18.72], [-12.09, 4.32, 18.72], [-14.97, 1.11, 18.72], [-14.97, 3.21, 18.72], [-15.75, 6.47, 19.42], [-11.65, 2.15, 20.87], [-15.36, 4.32, 21.55], [-15.35, 8.62, 21.55], [-12.44, 5.41, 21.51], [-12.43, 7.52, 21.5], [-13.26, 2.15, 22.23], [-14.91, 6.46, 23.65], [-12.88, 8.57, 24.26], [-12.88, 4.36, 24.26], [-15.63, 1.09, 24.49], [-15.63, 3.2, 24.48], [-16.35, 6.47, 25.36], [-2.1, 4.32, 45.29], [-0.75, 6.48, 44.88], [-15.59, 4.32, 44.6], [-4.59, 4.32, 44.41], [-3.33, 6.48, 43.54], [-0.33, 6.48, 42.26], [-16.25, 4.32, 41.5], [-5.18, 4.32, 41.23], [-2.78, 6.48, 40.96], [-1.42, 4.32, 40.24], [-15.77, 4.31, 38.86], [-5.78, 4.3, 38.09], [-3.37, 6.47, 37.85], [-0.96, 4.32, 37.62], [-16.89, 6.48, 36.85], [-5.31, 4.31, 35.48], [-3.96, 6.46, 34.71], [-1.55, 4.31, 34.47], [-16.43, 6.48, 34.23], [-6.43, 6.48, 33.47], [-3.49, 6.47, 32.09], [-2.12, 4.3, 31.35], [-17.05, 6.47, 30.95], [-5.97, 6.47, 30.95], [-4.63, 4.32, 30.26], [-1.85, 4.23, 28.65], [-0.65, 6.47, 27.76], [-6.52, 6.47, 27.9], [-4.34, 4.28, 27.73], [-3.27, 6.47, 26.84], [-10.74, 6.48, 45.29], [-9.39, 0.0, 44.88], [-6.95, 6.47, 44.6], [-13.23, 6.48, 44.41], [-11.97, 0.0, 43.54], [-8.98, 0.0, 42.26], [-7.61, 6.48, 41.5], [-13.82, 6.47, 41.23], [-11.42, 0.01, 40.96], [-10.07, 6.48, 40.24], [-7.13, 6.47, 38.86], [-14.42, 6.46, 38.09], [-12.01, 8.63, 37.85], [-9.6, 6.48, 37.62], [-8.25, 0.01, 36.85], [-13.95, 6.47, 35.48], [-12.6, 8.62, 34.71], [-10.19, 6.47, 34.47], [-7.78, 0.01, 34.23], [-15.08, 0.01, 33.47], [-12.14, 8.62, 32.09], [-10.81, 6.47, 31.34], [-8.41, 8.62, 31.16], [-14.62, 0.01, 30.74], [-13.26, 6.47, 29.95], [-10.21, 6.47, 28.75], [-8.74, 8.62, 28.03], [-15.31, 8.59, 27.41], [-12.7, 6.47, 27.33], [-10.95, 8.63, 26.72], [-2.1, 0.01, 45.29], [-0.75, 2.16, 44.88], [-15.59, 0.0, 44.6], [-4.59, 0.0, 44.41], [-3.33, 2.16, 43.54], [-0.33, 2.16, 42.26], [-16.25, 0.0, 41.5], [-5.18, 0.0, 41.23], [-2.78, 2.16, 40.96], [-1.42, 0.01, 40.24], [-15.77, 8.62, 38.86], [-5.78, 8.62, 38.09], [-3.37, 2.15, 37.85], [-0.96, 0.01, 37.62], [-16.89, 2.17, 36.85], [-5.31, 8.62, 35.48], [-3.96, 2.15, 34.71], [-1.55, 8.63, 34.47], [-16.43, 2.17, 34.23], [-6.43, 2.17, 33.47], [-3.49, 2.15, 32.09], [-2.11, 0.01, 31.35], [-17.01, 2.16, 31.0], [-5.97, 2.15, 30.99], [-4.63, 8.62, 30.26], [-1.84, 0.08, 28.66], [-0.65, 2.15, 27.43], [-6.56, 2.15, 28.08], [-4.33, 0.03, 27.73], [-3.33, 2.16, 26.66], [-10.74, 2.16, 45.29], [-9.39, 4.32, 44.88], [-6.95, 2.16, 44.6], [-13.23, 2.16, 44.41], [-11.97, 4.32, 43.54], [-8.98, 4.32, 42.26], [-7.61, 2.16, 41.5], [-13.82, 2.16, 41.23], [-11.42, 4.32, 40.96], [-10.07, 2.17, 40.24], [-7.13, 2.15, 38.86], [-14.42, 2.15, 38.09], [-12.01, 4.31, 37.85], [-9.6, 2.17, 37.62], [-8.25, 4.32, 36.85], [-13.95, 2.15, 35.48], [-12.6, 4.3, 34.71], [-10.19, 2.15, 34.47], [-7.78, 4.32, 34.23], [-15.08, 4.32, 33.47], [-12.14, 4.31, 32.09], [-10.8, 2.15, 31.33], [-8.41, 4.32, 31.16], [-14.62, 4.3, 30.74], [-13.22, 2.16, 29.88], [-10.19, 2.16, 28.73], [-8.74, 4.32, 28.03], [-15.31, 4.35, 27.41], [-12.57, 2.16, 27.22], [-10.94, 4.32, 26.71]], "relaxed_positions_A": [[-6.88, 6.47, 6.55], [-10.74, 8.6, 7.37], [-10.74, 4.35, 7.36], [-7.82, 1.1, 7.27], [-7.82, 3.22, 7.27], [-8.48, 6.48, 7.91], [-10.26, 2.16, 9.44], [-8.14, 4.31, 10.13], [-8.14, 0.01, 10.13], [-11.01, 5.42, 10.15], [-11.01, 7.53, 10.15], [-6.07, 2.16, 10.86], [-7.71, 6.47, 12.3], [-11.38, 0.0, 13.0], [-11.38, 4.32, 13.0], [-8.5, 1.11, 13.0], [-8.5, 3.21, 13.0], [-9.29, 6.47, 13.7], [-10.95, 2.16, 15.16], [-8.85, 4.32, 15.86], [-8.85, 0.0, 15.86], [-5.97, 5.42, 15.86], [-5.97, 7.52, 15.86], [-6.76, 2.16, 16.56], [-8.42, 6.47, 18.02], [-6.32, 0.0, 18.72], [-6.32, 4.32, 18.72], [-9.2, 1.11, 18.72], [-9.2, 3.21, 18.72], [-9.99, 6.47, 19.42], [-5.89, 2.16, 20.92], [-9.56, 4.33, 21.55], [-9.56, 8.61, 21.56], [-6.64, 5.41, 21.58], [-6.64, 7.53, 21.58], [-7.48, 2.16, 22.32], [-9.07, 6.47, 23.71], [-7.13, 0.04, 24.44], [-7.13, 4.27, 24.44], [-10.09, 1.1, 24.4], [-10.09, 3.21, 24.4], [-10.75, 6.47, 25.11], [-1.12, 6.47, 6.55], [-4.98, 8.6, 7.37], [-4.98, 4.35, 7.36], [-2.06, 1.1, 7.27], [-2.06, 3.22, 7.27], [-2.72, 6.48, 7.91], [-4.5, 2.16, 9.44], [-2.38, 4.31, 10.13], [-2.38, 0.01, 10.13], [-5.25, 5.42, 10.15], [-5.24, 7.53, 10.15], [-0.31, 2.16, 10.86], [-1.95, 6.47, 12.3], [-5.62, 0.0, 13.0], [-5.62, 4.32, 13.0], [-2.74, 1.11, 13.0], [-2.74, 3.21, 13.0], [-3.53, 6.47, 13.7], [-5.19, 2.16, 15.16], [-3.09, 4.32, 15.86], [-3.09, 0.0, 15.86], [-0.21, 5.42, 15.86], [-0.21, 7.52, 15.86], [-1.0, 2.16, 16.56], [-2.66, 6.47, 18.02], [-0.56, 0.0, 18.72], [-0.56, 4.32, 18.72], [-3.44, 1.11, 18.72], [-3.44, 3.21, 18.72], [-4.23, 6.47, 19.42], [-0.09, 2.16, 20.89], [-3.76, 4.32, 21.58], [-3.76, -0.0, 21.58], [-0.96, 5.41, 21.68], [-0.96, 7.53, 21.68], [-1.64, 2.16, 22.33], [-3.38, 6.47, 24.26], [-1.07, 0.04, 24.6], [-1.07, 4.27, 24.6], [-4.13, 1.09, 24.31], [-4.13, 3.22, 24.31], [-5.37, 6.47, 24.95], [-12.64, 6.47, 6.55], [-16.5, 8.6, 7.37], [-16.5, 4.35, 7.36], [-13.58, 1.1, 7.27], [-13.58, 3.22, 7.27], [-14.24, 6.48, 7.91], [-16.03, 2.16, 9.44], [-13.9, 4.31, 10.13], [-13.9, 0.01, 10.13], [-16.77, 5.42, 10.15], [-16.77, 7.53, 10.15], [-11.84, 2.16, 10.86], [-13.48, 6.47, 12.3], [-17.14, 0.0, 13.0], [-17.14, 4.32, 13.0], [-14.26, 1.11, 13.0], [-14.26, 3.21, 13.0], [-15.05, 6.47, 13.7], [-16.71, 2.16, 15.16], [-14.62, 4.32, 15.86], [-14.62, 0.0, 15.86], [-11.73, 5.42, 15.86], [-11.73, 7.52, 15.86], [-12.52, 2.16, 16.56], [-14.18, 6.47, 18.02], [-12.09, 0.0, 18.72], [-12.09, 4.32, 18.72], [-14.97, 1.11, 18.72], [-14.97, 3.21, 18.72], [-15.75, 6.47, 19.42], [-11.66, 2.16, 20.87], [-15.34, 4.37, 21.59], [-15.34, 8.58, 21.59], [-12.39, 5.42, 21.46], [-12.39, 7.52, 21.46], [-13.26, 2.16, 22.24], [-14.99, 6.47, 23.65], [-12.92, 8.48, 24.22], [-12.92, 4.46, 24.22], [-15.6, 1.09, 24.49], [-15.6, 3.22, 24.49], [-16.9, 6.47, 26.09], [-2.11, 4.32, 45.35], [-0.75, 6.48, 44.94], [-15.6, 4.32, 44.66], [-4.6, 4.32, 44.47], [-3.34, 6.48, 43.6], [-0.34, 6.48, 42.32], [-16.26, 4.32, 41.56], [-5.19, 4.32, 41.29], [-2.78, 6.48, 41.02], [-1.43, 4.32, 40.3], [-15.78, 4.31, 38.92], [-5.79, 4.31, 38.15], [-3.38, 6.47, 37.92], [-0.97, 4.32, 37.68], [-16.9, 6.48, 36.91], [-5.32, 4.31, 35.54], [-3.97, 6.46, 34.77], [-1.56, 4.31, 34.53], [-16.43, 6.48, 34.29], [-6.44, 6.48, 33.53], [-3.5, 6.47, 32.15], [-2.12, 4.3, 31.38], [-17.0, 6.47, 31.11], [-5.98, 6.47, 31.0], [-4.65, 4.32, 30.29], [-1.9, 4.1, 28.7], [-0.78, 6.47, 28.09], [-6.55, 6.47, 27.97], [-4.37, 4.26, 27.74], [-3.31, 6.47, 26.93], [-10.75, 6.48, 45.35], [-9.4, 0.0, 44.94], [-6.96, 6.47, 44.66], [-13.24, 6.48, 44.47], [-11.98, 0.0, 43.6], [-8.98, 0.0, 42.32], [-7.61, 6.48, 41.56], [-13.83, 6.47, 41.29], [-11.43, 0.01, 41.02], [-10.08, 6.48, 40.3], [-7.14, 6.47, 38.92], [-14.43, 6.46, 38.15], [-12.02, 8.63, 37.92], [-9.61, 6.48, 37.68], [-8.26, 0.01, 36.91], [-13.96, 6.47, 35.54], [-12.61, 8.62, 34.77], [-10.2, 6.47, 34.53], [-7.79, 0.01, 34.29], [-15.08, 0.01, 33.53], [-12.14, 8.62, 32.15], [-10.82, 6.47, 31.38], [-8.41, 8.62, 31.21], [-14.62, 0.01, 30.8], [-13.25, 6.47, 30.02], [-10.24, 6.47, 28.77], [-8.78, 8.62, 28.06], [-15.23, 8.63, 27.46], [-12.71, 6.47, 27.37], [-10.97, 8.63, 26.72], [-2.11, 0.01, 45.35], [-0.75, 2.16, 44.94], [-15.6, 0.0, 44.66], [-4.6, 0.0, 44.47], [-3.34, 2.16, 43.6], [-0.34, 2.16, 42.32], [-16.26, 0.0, 41.56], [-5.19, 0.0, 41.29], [-2.78, 2.16, 41.02], [-1.43, 0.01, 40.3], [-15.78, 8.62, 38.92], [-5.79, 8.62, 38.15], [-3.38, 2.15, 37.92], [-0.97, 0.01, 37.68], [-16.9, 2.17, 36.91], [-5.32, 8.62, 35.54], [-3.97, 2.15, 34.77], [-1.56, 8.63, 34.53], [-16.43, 2.17, 34.29], [-6.44, 2.17, 33.53], [-3.5, 2.15, 32.15], [-2.12, 0.01, 31.38], [-16.99, 2.16, 31.12], [-5.98, 2.16, 31.03], [-4.65, 8.62, 30.29], [-1.9, 0.21, 28.7], [-0.65, 2.16, 27.36], [-6.59, 2.16, 28.13], [-4.37, 0.05, 27.74], [-3.36, 2.16, 26.63], [-10.75, 2.16, 45.35], [-9.4, 4.32, 44.94], [-6.96, 2.16, 44.66], [-13.24, 2.16, 44.47], [-11.98, 4.32, 43.6], [-8.98, 4.32, 42.32], [-7.61, 2.16, 41.56], [-13.83, 2.16, 41.29], [-11.43, 4.32, 41.02], [-10.08, 2.17, 40.3], [-7.14, 2.15, 38.92], [-14.43, 2.15, 38.15], [-12.02, 4.31, 37.92], [-9.61, 2.17, 37.68], [-8.26, 4.32, 36.91], [-13.96, 2.15, 35.54], [-12.61, 4.31, 34.77], [-10.2, 2.15, 34.53], [-7.79, 4.32, 34.29], [-15.08, 4.32, 33.53], [-12.14, 4.31, 32.15], [-10.81, 2.15, 31.37], [-8.41, 4.32, 31.21], [-14.62, 4.3, 30.8], [-13.21, 2.16, 29.95], [-10.22, 2.16, 28.76], [-8.77, 4.32, 28.06], [-15.23, 4.32, 27.46], [-12.6, 2.16, 27.27], [-10.97, 4.31, 26.72]], "largest_force_eV_per_A": 0.041}, "notes_on_the_results": {"warnings": ["The crystals have begun to react or mix, and the values include that. These atoms have lost at least half of their shortest bonds to their own crystal, and are bonded to the other: 1 S of SrS₂ (from S to As)."]}, "run_times": ["structure search with the learned potential PET-MAD and D3 (246 atoms): 274 s on 16 vCPUs (Intel Xeon).", "r²SCAN+rVV10 potentials and edges of a bulk crystal in our DFT code, 2 runs (5 to 6 atoms): 5 s each on 16 vCPUs (AMD EPYC).", "HSE06 band edges of a bulk crystal in our DFT code, 2 runs (5 to 6 atoms): 10 to 12 s each on 16 vCPUs (AMD EPYC).", "r²SCAN+rVV10 relaxation of a slab in our DFT code, 3 runs (120 to 246 atoms): 108 to 1,623 s each on 16 vCPUs (Intel Xeon).", "r²SCAN+rVV10 single point of a slab in our DFT code (246 atoms): 371 s on 60 vCPUs (Intel Xeon).", "r²SCAN+rVV10 single point of a slab in our DFT code, 2 runs (120 to 126 atoms): 156 to 245 s each on 16 vCPUs (Intel Xeon)."]}